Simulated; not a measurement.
{"series": "Paramagnetic pairs with Ca on a site of Y in bixbyite Y₂O₃, at the charge 0", "what_changes": "its partner (a small v is a vacancy)", "about": "These values are gathered from the members' own records, and the series may have further members that aren't given here. A pair of members is compared in the methods that have both. The methods disagree on it if two put it in opposite orders, each by more than any stated margin, and it's otherwise too close to tell if one is within that margin. Signs are counted likewise. A percentage is null where the mean size is within the margin. Agreement between methods doesn't show that they're right.", "quantities": [{"quantity": "the principal hyperfine coupling of ¹⁷O, for the shell and along the axis where it's largest in HSE06, in MHz", "methods_and_checks": ["These are calculated by DFT in VASP, in HSE06, a dielectric-dependent PBE0, r²SCAN and PBEsol, all at HSE06's static structure, with no spin–orbit coupling. Even in the hybrids, a small isotropic part can be off by tens of per cent or more for that reason, as each record's tests on radicals show. Each cell has one k-point. For the same spin density a coupling goes as 1/S. Against measured couplings, HSE06's median error in size was 7% for nuclei other than transition-metal guests' own, which passed our check, and 39% for those, which missed it: d³ and d⁵ ions were too small, and the d⁷ and d⁸ ions of Co, Ni and Cu too large."], "members": [{"member": "Al_Y, S = 1/2", "note": "on site 1 of Y's 2 kinds (6 O at a mean 2.28 Å in the crystal) and site 2 of Y's 2 kinds (6 O at a mean 2.28 Å in the crystal); perhaps not the lowest state", "HSE06": -285.0, "DD-PBE0": -289.0, "r²SCAN": -306.0, "PBEsol": -198.0}, {"member": "v_O, S = 1/2", "note": "on site 1 of Y's 2 kinds (6 O at a mean 2.28 Å in the crystal)", "HSE06": -17.2, "DD-PBE0": -17.5, "r²SCAN": -20.0, "PBEsol": -16.6}], "agreement": {"margin": 1.0, "all methods": {"on_each_member's_sign": {"agree": 2, "disagree": 0}, "on_each_pair's_order": {"agree": 1, "disagree": 0}}, "DD-PBE0 against HSE06": {"on_each_member's_sign": {"agree": 2, "disagree": 0}, "on_each_pair's_order": {"agree": 1, "disagree": 0}, "mean_difference": -2.15, "mean_absolute_difference_as_percent_of_the_mean_size": 1.4, "mean_absolute_difference_in_changes_between_members_as_percent_of_their_mean_size": 1.4}, "r²SCAN against HSE06": {"on_each_member's_sign": {"agree": 2, "disagree": 0}, "on_each_pair's_order": {"agree": 1, "disagree": 0}, "mean_difference": -11.9, "mean_absolute_difference_as_percent_of_the_mean_size": 7.9, "mean_absolute_difference_in_changes_between_members_as_percent_of_their_mean_size": 6.8}, "PBEsol against HSE06": {"on_each_member's_sign": {"agree": 2, "disagree": 0}, "on_each_pair's_order": {"agree": 1, "disagree": 0}, "mean_difference": 43.8, "mean_absolute_difference_as_percent_of_the_mean_size": 29.0, "mean_absolute_difference_in_changes_between_members_as_percent_of_their_mean_size": 32.3}}}, {"quantity": "the principal hyperfine coupling of ⁸⁹Y, for the shell and along the axis where it's largest in HSE06, in MHz", "methods_and_checks": ["These are calculated by DFT in VASP, in HSE06, a dielectric-dependent PBE0, r²SCAN and PBEsol, all at HSE06's static structure, with no spin–orbit coupling. Even in the hybrids, a small isotropic part can be off by tens of per cent or more for that reason, as each record's tests on radicals show. Each cell has one k-point. For the same spin density a coupling goes as 1/S. Against measured couplings, HSE06's median error in size was 7% for nuclei other than transition-metal guests' own, which passed our check, and 39% for those, which missed it: d³ and d⁵ ions were too small, and the d⁷ and d⁸ ions of Co, Ni and Cu too large."], "members": [{"member": "Al_Y, S = 1/2", "note": "on site 1 of Y's 2 kinds (6 O at a mean 2.28 Å in the crystal) and site 2 of Y's 2 kinds (6 O at a mean 2.28 Å in the crystal); perhaps not the lowest state", "HSE06": 9.79, "DD-PBE0": 9.79, "r²SCAN": 9.58, "PBEsol": 8.07}, {"member": "v_O, S = 1/2", "note": "on site 1 of Y's 2 kinds (6 O at a mean 2.28 Å in the crystal)", "HSE06": -82.0, "DD-PBE0": -82.4, "r²SCAN": -88.3, "PBEsol": -82.6}], "agreement": {"margin": 1.0, "all methods": {"on_each_member's_sign": {"agree": 2, "disagree": 0}, "on_each_pair's_order": {"agree": 1, "disagree": 0}}, "DD-PBE0 against HSE06": {"on_each_member's_sign": {"agree": 2, "disagree": 0}, "on_each_pair's_order": {"agree": 1, "disagree": 0}, "mean_difference": -0.2, "mean_absolute_difference_as_percent_of_the_mean_size": 0.4, "mean_absolute_difference_in_changes_between_members_as_percent_of_their_mean_size": 0.4}, "r²SCAN against HSE06": {"on_each_member's_sign": {"agree": 2, "disagree": 0}, "on_each_pair's_order": {"agree": 1, "disagree": 0}, "mean_difference": -3.25, "mean_absolute_difference_as_percent_of_the_mean_size": 7.1, "mean_absolute_difference_in_changes_between_members_as_percent_of_their_mean_size": 6.6}, "PBEsol against HSE06": {"on_each_member's_sign": {"agree": 2, "disagree": 0}, "on_each_pair's_order": {"agree": 1, "disagree": 0}, "mean_difference": -1.16, "mean_absolute_difference_as_percent_of_the_mean_size": 2.5, "mean_absolute_difference_in_changes_between_members_as_percent_of_their_mean_size": 1.2}}}]}